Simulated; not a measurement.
{"series": "Selective deposition: Mo(CO)₆ [hexacarbonylmolybdenum] on a layer of benzotriazole on each surface", "what_changes": "the surface", "about": "These values are gathered from the members' own records, and the series may have further members that aren't given here. A pair of members is compared in the methods that have both. The methods disagree on it if two put it in opposite orders, each by more than any stated margin, and it's otherwise too close to tell if one is within that margin. Signs are counted likewise. A percentage is null where the mean size is within the margin. Agreement between methods doesn't show that they're right.", "quantities": [{"quantity": "the whole precursor's adsorption energy on the full layer, in eV", "methods_and_checks": ["Plane-wave PAW DFT on slabs in the DFT code. Learned potentials proposed the structures, r²SCAN+rVV10 converged them, and any other method is a single point on those. Energies have no zero-point terms. Each member has the fastest of its searched reactions, by transition-state theory at 250 °C and 10 Pa, so the sort can change along the series. A product can fall back until its by-product leaves, or until a further step uses it up, which is assumed to take a second. An H atom that splits off an arriving molecule on a metal is assumed not to return. The layer is one packing in a small periodic cell, on an ideal slab, and a missing molecule repeats in every cell. A real layer has a range of gaps, and boundaries and dirt, and can spread aside to make room. A co-reactant can also change it, as by hydrolysing a silane's remaining ligands. So these numbers don't say whether a real film grows. No barrier in a layer has been checked against a measurement. Forty cases on layers were searched again, from another seed and with twice the effort. In r²SCAN+rVV10, 76 bound states moved by 0.06 eV on average (5% of the binding), and three were lower by 0.2 to 0.9 eV. 126 reactions' tops moved by 0.15 eV (13% of their mean distance from the gas's level): 12 were lower by 0.2 to 1.3 eV, and 14 higher by 0.2 to 1.0. So the fastest rate at 250 °C moved over a hundredfold on 17 of 75 faces. Both searches share their potentials and their rules for sites, and can miss the same path. These are calculated steps on ideal slabs, and no forecast of whether or where a film grows, even where the methods agree. A rule that we built on such steps called 22 of 50 published cases of selective deposition rightly (44%), where always saying “no selectivity” gets 25."], "members": [{"member": "amorphous Al₂O₃ with 7.2 OH per nm²", "r²SCAN+rVV10": -0.61, "rev-vdW-DF2": -0.48, "optB88-vdW": -0.76, "HSE06-D3(BJ)": -0.64, "ωB97M-V": -0.67}, {"member": "amorphous SiO₂ with 4.1 OH per nm²", "r²SCAN+rVV10": -0.69, "rev-vdW-DF2": -0.58, "optB88-vdW": -0.93, "HSE06-D3(BJ)": -0.78, "ωB97M-V": -0.78}, {"member": "amorphous Si₃N₄ with 4.3 NH₂ and 4.3 NH per nm²", "r²SCAN+rVV10": -0.64, "rev-vdW-DF2": -0.5, "optB88-vdW": -0.81, "HSE06-D3(BJ)": -0.7, "ωB97M-V": -0.7}, {"member": "bare Mo(110)", "r²SCAN+rVV10": -0.63, "rev-vdW-DF2": -0.5, "optB88-vdW": -0.7}, {"member": "bare W(110)", "r²SCAN+rVV10": -0.62, "rev-vdW-DF2": -0.44, "optB88-vdW": -0.65}]}, {"quantity": "the energy of the fastest reaction's top on the full layer, from the reactants, in eV"}, {"quantity": "the whole precursor's adsorption energy on the layer with one molecule missing, in eV", "methods_and_checks": ["Plane-wave PAW DFT on slabs in the DFT code. Learned potentials proposed the structures, r²SCAN+rVV10 converged them, and any other method is a single point on those. Energies have no zero-point terms. Each member has the fastest of its searched reactions, by transition-state theory at 250 °C and 10 Pa, so the sort can change along the series. A product can fall back until its by-product leaves, or until a further step uses it up, which is assumed to take a second. An H atom that splits off an arriving molecule on a metal is assumed not to return. The layer is one packing in a small periodic cell, on an ideal slab, and a missing molecule repeats in every cell. A real layer has a range of gaps, and boundaries and dirt, and can spread aside to make room. A co-reactant can also change it, as by hydrolysing a silane's remaining ligands. So these numbers don't say whether a real film grows. No barrier in a layer has been checked against a measurement. Forty cases on layers were searched again, from another seed and with twice the effort. In r²SCAN+rVV10, 76 bound states moved by 0.06 eV on average (5% of the binding), and three were lower by 0.2 to 0.9 eV. 126 reactions' tops moved by 0.15 eV (13% of their mean distance from the gas's level): 12 were lower by 0.2 to 1.3 eV, and 14 higher by 0.2 to 1.0. So the fastest rate at 250 °C moved over a hundredfold on 17 of 75 faces. Both searches share their potentials and their rules for sites, and can miss the same path. These are calculated steps on ideal slabs, and no forecast of whether or where a film grows, even where the methods agree. A rule that we built on such steps called 22 of 50 published cases of selective deposition rightly (44%), where always saying “no selectivity” gets 25."], "members": [{"member": "amorphous Al₂O₃ with 7.2 OH per nm²", "r²SCAN+rVV10": -0.83, "rev-vdW-DF2": -0.64, "optB88-vdW": -1.01, "HSE06-D3(BJ)": -0.83, "ωB97M-V": -0.88}, {"member": "amorphous SiO₂ with 4.1 OH per nm²", "r²SCAN+rVV10": -0.58, "rev-vdW-DF2": -0.5, "optB88-vdW": -0.77, "HSE06-D3(BJ)": -0.66, "ωB97M-V": -0.63}, {"member": "amorphous Si₃N₄ with 4.3 NH₂ and 4.3 NH per nm²", "r²SCAN+rVV10": -0.69, "rev-vdW-DF2": -0.54, "optB88-vdW": -0.89, "HSE06-D3(BJ)": -0.75, "ωB97M-V": -0.78}, {"member": "bare Mo(110)", "r²SCAN+rVV10": -5.37, "rev-vdW-DF2": -4.81, "optB88-vdW": -4.56}, {"member": "bare W(110)", "r²SCAN+rVV10": -0.56, "rev-vdW-DF2": -0.4, "optB88-vdW": -0.56}]}, {"quantity": "the energy of the fastest reaction's top on the layer with one molecule missing, from the reactants, in eV"}]}